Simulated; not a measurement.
{"series": "Thermal ALD on Mo(110) with O3 and then H2", "what_changes": "the metal's precursor", "about": "These values are gathered from the members' own records, and the series may have further members that aren't given here. A pair of members is compared in the methods that have both. The methods disagree on it if two put it in opposite orders, each by more than any stated margin, and it's otherwise too close to tell if one is within that margin. Signs are counted likewise. A percentage is null where the mean size is within the margin. Agreement between methods doesn't show that they're right.", "quantities": [{"quantity": "the lowest temperature at which the film grows, limited or not, in K", "methods_and_checks": ["Our own mean-field simulations of thermal ALD on one face of the film, every 25 °C from 50 to 650 °C, with rate constants from plane-wave DFT: rev-vdW-DF2's structures and vibrations, and each functional's single points. The model has only the film's own surface and buries free carbon only where a quantity says so, so it can miss the decomposition that ends a real window. It assumes that by-products never return, so that an uphill cycle can run, that a dose of Si or B limits itself, and that just one layer of a compound film can react in a cycle, and mixes freely. It also assumes that H and a co-reactant's own species don't crowd the precursor's, though in DFT's layers they do. Many windows rest on that, so a note gives rev-vdW-DF2's value with shared crowding where it differs. Each cycle has its own list of steps, whose choice can change a carbon-bearing precursor's growth hundreds of times, and decide whether there is any. A full layer can jam, since a step's products need their whole size in it, which can give a false lack of growth. Growth can be very sensitive to those sizes: making one residue 7% smaller cut one cycle's a hundredfold, and giving fragments that differ only in H their own sizes, in place of one, moved some onsets by over 200 K, in several functionals alike. Growth counts as the film's where it's near its composition, the precursor doesn't go on depositing with its residues, and no one foreign solid stays favoured, with over one atom a nm² of its foreign elements on the face, through all the doses (in unlimited growth, the precursor's) of the last cycle, or of most of the last ones where they swing. One usually is after some dose, so a real film may be impure. Growth doesn't count as self-limited where a longer dose of the precursor, or of a co-reactant with Al or Zn, was found to raise the deposit steeply, to several layers. All four functionals put every checked deposition from a halide, a carbonyl or RuO4 too far uphill, by about half of its enthalpy's mean size, so a lack of growth, or etching, may be false even where they agree. This model missed our pass mark against published processes (70% of each outcome right, and temperatures within 50 K, better than guessing their median and 75% in order). So did an earlier version, whose cases guided its changes. It ran at its own doses, on flat faces, and is fitted to no case, but wasn't built blind to any. Growth counted, self-limited or not, at any temperature that the paper tried, unless one foreign solid stayed favoured. The figures are rev-vdW-DF2's. Its new cases are too few for a pass. Of 6 processes that grew the metal, it grew it in 3, but all of those are just old cases with one more dose. In 6 that grew an oxide or a nitride, it grew no metal, but nothing else either. For 7 precursors, its temperatures of decomposition were a mean 219 K from the published ones (42% of the absolute temperature; +162 K with its sign), or 120 K (23%; +40 K) if their carbon can become graphite, against 85 K for guessing their median. Many of the published ones are only upper bounds, and one is disputed. On the old cases, which are no test of the changes, it grew the metal in 19 of the 24 that did (RPBE in 4, and rev-vdW-DF2 in 2 if every adsorbate crowds every other), and wrongly in 3 of the 11 that didn't. It was off by 78 K (16%; +58 K) in 18 lowest reported temperatures of growth, against 47 K for guessing, and by 267 K (50%; +255 K) in 8 of decomposition, or 126 K (24%; +37 K) with graphite, against 86 K. Temperatures outside 50 to 650 °C count as those ends, and without graphite 9 of the 15 precursors didn't decompose below 650 °C. Most of the processes that grew the metal burn the ligands of Ru, Rh or Ir, and none confirms the model's growth from a chloride, or of a silicide or an aluminide. The model also missed our pass mark on published processes for Co, Cu, Ni, Pt, W and four nitrides, with no silicide or aluminide among them. They were listed beforehand, but the model was then changed after runs on closely related cycles, and a few weren't calculated. In rev-vdW-DF2 it grew the metal in 13 of 15 that did (7 if every adsorbate crowds every other, and 4 in RPBE), though two of those were only a Cu precursor's own decomposition. The count stayed at 13 until more of nitrogen's steps were added, which made it 14, but that came after these results had been seen, so the gain is no test. It grew the metal in just 2 of 12 more that had been set aside as poorer tests. It grew a conducting nitride in 2 of 10 that did, and only from 450 °C. Of 28 that gave an oxide, another nitride or nothing, it wrongly grew the conductor in 11 (4 with that crowding), and nothing in 14. With O₂ or O₃ as the only co-reactant, all 12 processes of Co, Cu, Ni and W really gave oxides, but it gave the metal in 7. It was off by a mean 122 K (23% of the absolute temperature; +89 K with its sign) in 11 lowest reported temperatures of growth, most of all on the nitrides, against 79 K for guessing their median. In 11 temperatures of decomposition, many only bounds and none on Cu or Ni, it was off by 264 K (51%; +264 K), or 135 K (26%; +84 K) with graphite, against 66 K. Those figures count as 650 °C the 2 that didn't grow below that, and the 7 that didn't decompose (1 with graphite)."], "members": [{"member": "Mo((CH3)3CN)2(N(CH3)2)2", "note": "With shared crowding, none. At 525 °C rev-vdW-DF2 favours solid MoC after Mo((CH3)3CN)2(N(CH3)2)2, by 0.28 eV an atom; and MoO2 after O3, by 1.57 eV an atom. The model keeps such atoms on top, for another dose to remove, so a real film may be less pure, or that solid. The precursor's carbon has no sink in the model's main runs, so any that stays shuts the face, and limits the growth by assumption. A lack of deposition by the precursor alone, or a window's upper end, is therefore no sign that it's stable. In the other limit, if its carbon can also become graphite with no barrier, which may be too easy, the precursor alone first goes on depositing at 550 °C in rev-vdW-DF2. Near or below the simulated amounts of O*, DFT's layers rebuild the face or react, so their saturation is unsure, and a real face may go on reacting.", "r²SCAN+rVV10": 873.0, "optB88-vdW": 773.0}, {"member": "Mo((CH3)3CN)2Cl2", "note": "With shared crowding, none. At 650 °C rev-vdW-DF2 favours solid MoO2 after O3, by 1.48 eV an atom. The model keeps such atoms on top, for another dose to remove, so a real film may be less pure, or that solid. The precursor's carbon has no sink in the model's main runs, so any that stays shuts the face, and limits the growth by assumption. A lack of deposition by the precursor alone, or a window's upper end, is therefore no sign that it's stable. In the other limit, if its carbon can also become graphite with no barrier, which may be too easy, the precursor alone first goes on depositing at 625 °C in rev-vdW-DF2. Near or below the simulated amounts of O*, DFT's layers rebuild the face or react, so their saturation is unsure, and a real face may go on reacting."}, {"member": "Mo(C6H6)(CO)3", "note": "The cycles already deposit from 523 K in rev-vdW-DF2 (solid MoO2), 548 K in r²SCAN+rVV10 (solid MoO2) and 498 K in optB88-vdW (solid MoO2), and only the favouring of that solid keeps this from counting. How much of it would form wasn't calculated. The precursor's carbon has no sink in the model's main runs, so any that stays shuts the face, and limits the growth by assumption. A lack of deposition by the precursor alone, or a window's upper end, is therefore no sign that it's stable. In the other limit, if its carbon can also become graphite with no barrier, which may be too easy, the precursor alone first goes on depositing at 225 °C in rev-vdW-DF2. Growth counts as self-limited at 650 °C in RPBE, though it's unlimited at a lower temperature. Only thresholds tell the two apart, so it may still rise in step with the dose. Near or below the simulated amounts of O*, DFT's layers rebuild the face or react, so their saturation is unsure, and a real face may go on reacting."}, {"member": "Mo(C6H6)2", "note": "The cycles already deposit from 548 K in rev-vdW-DF2 (solid MoC) and 548 K in r²SCAN+rVV10 (solid MoC), and only the favouring of that solid keeps this from counting. How much of it would form wasn't calculated. At 225 °C in RPBE the deposit rises in step with the precursor's dose, though the precursor alone deposits almost nothing. That run has only the shared steps, and may crowd the precursor's own O, N or Si differently, so either result may be false. The precursor's carbon has no sink in the model's main runs, so any that stays shuts the face, and limits the growth by assumption. A lack of deposition by the precursor alone, or a window's upper end, is therefore no sign that it's stable. In the other limit, if its carbon can also become graphite with no barrier, which may be too easy, the precursor alone first goes on depositing at 150 °C in rev-vdW-DF2. Growth counts as self-limited at 425 to 650 °C in rev-vdW-DF2; 475 to 650 °C in r²SCAN+rVV10, though it's unlimited at a lower temperature. Only thresholds tell the two apart, so it may still rise in step with the dose. Near or below the simulated amounts of O*, DFT's layers rebuild the face or react, so their saturation is unsure, and a real face may go on reacting."}, {"member": "Mo(CH2CHCH2)4", "note": "With shared crowding, none. How much of it would form wasn't calculated. At 375 °C rev-vdW-DF2 favours solid C after Mo(CH2CHCH2)4, by 0.47 eV an atom; and MoO2 after O3, by 1.67 eV an atom; and MoO2 after H2, by 0.13 eV an atom. The model keeps such atoms on top, for another dose to remove, so a real film may be less pure, or that solid. As the precursor lands, a ligand already lets go of much of its hold on the metal, so its binding includes that, and its first barriers aren't those of the whole molecule. Whether a search finds such a form is partly chance, and can make similar precursors' binding differ by over 2 eV. The precursor's carbon has no sink in the model's main runs, so any that stays shuts the face, and limits the growth by assumption. A lack of deposition by the precursor alone, or a window's upper end, is therefore no sign that it's stable. In the other limit, if its carbon can also become graphite with no barrier, which may be too easy, the precursor alone first goes on depositing at 225 °C in rev-vdW-DF2. Near or below the simulated amounts of O*, DFT's layers rebuild the face or react, so their saturation is unsure, and a real face may go on reacting.", "optB88-vdW": 648.0}, {"member": "Mo(CH2CHCH2)Cp(CO)2", "note": "With shared crowding, none. How much of it would form wasn't calculated. At 375 °C rev-vdW-DF2 favours solid C after Mo(CH2CHCH2)Cp(CO)2, by 0.68 eV an atom; and MoO2 after O3, by 1.67 eV an atom; and Mo2C after H2, by 0.07 eV an atom. The model keeps such atoms on top, for another dose to remove, so a real film may be less pure, or that solid. As the precursor lands, a ligand already lets go of much of its hold on the metal, so its binding includes that, and its first barriers aren't those of the whole molecule. Whether a search finds such a form is partly chance, and can make similar precursors' binding differ by over 2 eV. The precursor's carbon has no sink in the model's main runs, so any that stays shuts the face, and limits the growth by assumption. A lack of deposition by the precursor alone, or a window's upper end, is therefore no sign that it's stable. In the other limit, if its carbon can also become graphite with no barrier, which may be too easy, the precursor alone first goes on depositing at 525 °C in rev-vdW-DF2. Near or below the simulated amounts of O*, DFT's layers rebuild the face or react, so their saturation is unsure, and a real face may go on reacting.", "r²SCAN+rVV10": 673.0, "RPBE": 548.0}, {"member": "Mo(CH2CHCHCH2)3", "note": "With shared crowding, none. How much of it would form wasn't calculated. At 375 °C rev-vdW-DF2 favours solid C after Mo(CH2CHCHCH2)3, by 0.57 eV an atom; and MoO2 after O3, by 1.67 eV an atom; and MoO2 after H2, by 0.14 eV an atom. The model keeps such atoms on top, for another dose to remove, so a real film may be less pure, or that solid. As the precursor lands, a ligand already lets go of much of its hold on the metal, so its binding includes that, and its first barriers aren't those of the whole molecule. Whether a search finds such a form is partly chance, and can make similar precursors' binding differ by over 2 eV. The precursor's carbon has no sink in the model's main runs, so any that stays shuts the face, and limits the growth by assumption. A lack of deposition by the precursor alone, or a window's upper end, is therefore no sign that it's stable. Near or below the simulated amounts of O*, DFT's layers rebuild the face or react, so their saturation is unsure, and a real face may go on reacting.", "r²SCAN+rVV10": 673.0, "optB88-vdW": 648.0}, {"member": "Mo(CO)6", "note": "How much of it would form wasn't calculated. The precursor's carbon has no sink in the model's main runs, so any that stays shuts the face, and limits the growth by assumption. A lack of deposition by the precursor alone, or a window's upper end, is therefore no sign that it's stable. Near or below the simulated amounts of O*, DFT's layers rebuild the face or react, so their saturation is unsure, and a real face may go on reacting."}, {"member": "Mo(N(CH3)2)4", "note": "With shared crowding, none. At 450 °C rev-vdW-DF2 favours solid MoC after Mo(N(CH3)2)4, by 0.34 eV an atom; and MoO2 after O3, by 1.62 eV an atom. The model keeps such atoms on top, for another dose to remove, so a real film may be less pure, or that solid. The precursor's carbon has no sink in the model's main runs, so any that stays shuts the face, and limits the growth by assumption. A lack of deposition by the precursor alone, or a window's upper end, is therefore no sign that it's stable. In the other limit, if its carbon can also become graphite with no barrier, which may be too easy, the precursor alone first goes on depositing at 525 °C in rev-vdW-DF2. Near or below the simulated amounts of O*, DFT's layers rebuild the face or react, so their saturation is unsure, and a real face may go on reacting.", "r²SCAN+rVV10": 823.0, "optB88-vdW": 698.0}, {"member": "Mo(PF3)6", "note": "Near or below the simulated amounts of O*, DFT's layers rebuild the face or react, so their saturation is unsure, and a real face may go on reacting."}, {"member": "Mo(PhEt)2", "note": "With shared crowding, none. How much of it would form wasn't calculated. At 375 °C rev-vdW-DF2 favours solid C after Mo(PhEt)2, by 0.50 eV an atom; and MoO2 after O3, by 1.67 eV an atom; and MoO2 after H2, by 0.14 eV an atom. The model keeps such atoms on top, for another dose to remove, so a real film may be less pure, or that solid. The precursor's carbon has no sink in the model's main runs, so any that stays shuts the face, and limits the growth by assumption. A lack of deposition by the precursor alone, or a window's upper end, is therefore no sign that it's stable. In the other limit, if its carbon can also become graphite with no barrier, which may be too easy, the precursor alone first goes on depositing at 200 °C in rev-vdW-DF2. Near or below the simulated amounts of O*, DFT's layers rebuild the face or react, so their saturation is unsure, and a real face may go on reacting.", "r²SCAN+rVV10": 673.0, "optB88-vdW": 648.0}, {"member": "Mo(PhMe)2", "note": "With shared crowding, none. How much of it would form wasn't calculated. At 375 °C rev-vdW-DF2 favours solid C after Mo(PhMe)2, by 0.43 eV an atom; and MoO2 after O3, by 1.67 eV an atom; and MoO2 after H2, by 0.14 eV an atom. The model keeps such atoms on top, for another dose to remove, so a real film may be less pure, or that solid. Its outcome depends on steps whose tops weren't found. The precursor's carbon has no sink in the model's main runs, so any that stays shuts the face, and limits the growth by assumption. A lack of deposition by the precursor alone, or a window's upper end, is therefore no sign that it's stable. Near or below the simulated amounts of O*, DFT's layers rebuild the face or react, so their saturation is unsure, and a real face may go on reacting.", "r²SCAN+rVV10": 673.0, "optB88-vdW": 648.0}, {"member": "Mo(acac)3", "note": "With shared crowding, none. How much of it would form wasn't calculated. As the precursor lands, a ligand already lets go of much of its hold on the metal, so its binding includes that, and its first barriers aren't those of the whole molecule. Whether a search finds such a form is partly chance, and can make similar precursors' binding differ by over 2 eV. The precursor's carbon has no sink in the model's main runs, so any that stays shuts the face, and limits the growth by assumption. A lack of deposition by the precursor alone, or a window's upper end, is therefore no sign that it's stable. In the other limit, if its carbon can also become graphite with no barrier, which may be too easy, the precursor alone first goes on depositing at 625 °C in rev-vdW-DF2. Near or below the simulated amounts of O*, DFT's layers rebuild the face or react, so their saturation is unsure, and a real face may go on reacting.", "r²SCAN+rVV10": 723.0, "optB88-vdW": 723.0}, {"member": "MoCp(CO)2(NO)", "note": "With shared crowding, none. How much of it would form wasn't calculated. At 350 °C, in most or all of the last cycles, rev-vdW-DF2 favours solid C after MoCp(CO)2(NO), by 0.64 eV an atom; and MoO2 after O3, by 1.69 eV an atom; and Mo2C after H2, by 0.09 eV an atom. The model keeps such atoms on top, for another dose to remove, so a real film may be less pure, or that solid. The precursor's carbon has no sink in the model's main runs, so any that stays shuts the face, and limits the growth by assumption. A lack of deposition by the precursor alone, or a window's upper end, is therefore no sign that it's stable. In the other limit, if its carbon can also become graphite with no barrier, which may be too easy, the precursor alone first goes on depositing at 575 °C in rev-vdW-DF2. At 375 to 400 °C in rev-vdW-DF2; 400 °C in r²SCAN+rVV10; 250 and 375 °C in optB88-vdW; 300 °C in RPBE the cycles don't settle, but swing, and their mean is given. Such swings need the model's uniform layer, and may not be real. Near or below the simulated amounts of O*, DFT's layers rebuild the face or react, so their saturation is unsure, and a real face may go on reacting."}, {"member": "MoCp2Cl2", "note": "With shared crowding, none. At 575 °C rev-vdW-DF2 favours solid C after MoCp2Cl2, by 0.41 eV an atom; and MoO2 after O3, by 1.53 eV an atom. The model keeps such atoms on top, for another dose to remove, so a real film may be less pure, or that solid. As the precursor lands, a ligand already lets go of much of its hold on the metal, so its binding includes that, and its first barriers aren't those of the whole molecule. Whether a search finds such a form is partly chance, and can make similar precursors' binding differ by over 2 eV. The precursor's carbon has no sink in the model's main runs, so any that stays shuts the face, and limits the growth by assumption. A lack of deposition by the precursor alone, or a window's upper end, is therefore no sign that it's stable. In the other limit, if its carbon can also become graphite with no barrier, which may be too easy, the precursor alone first goes on depositing at 400 °C in rev-vdW-DF2. Near or below the simulated amounts of O*, DFT's layers rebuild the face or react, so their saturation is unsure, and a real face may go on reacting.", "r²SCAN+rVV10": 923.0, "optB88-vdW": 848.0}, {"member": "MoH2(EtCp)2", "note": "With shared crowding, none. How much of it would form wasn't calculated. At 400 °C rev-vdW-DF2 favours solid C after MoH2(EtCp)2, by 0.52 eV an atom; and MoO2 after O3, by 1.65 eV an atom; and MoO2 after H2, by 0.09 eV an atom. The model keeps such atoms on top, for another dose to remove, so a real film may be less pure, or that solid. As the precursor lands, a ligand already lets go of much of its hold on the metal, so its binding includes that, and its first barriers aren't those of the whole molecule. Whether a search finds such a form is partly chance, and can make similar precursors' binding differ by over 2 eV. The precursor's carbon has no sink in the model's main runs, so any that stays shuts the face, and limits the growth by assumption. A lack of deposition by the precursor alone, or a window's upper end, is therefore no sign that it's stable. In the other limit, if its carbon can also become graphite with no barrier, which may be too easy, the precursor alone first goes on depositing at 200 °C in rev-vdW-DF2. Near or below the simulated amounts of O*, DFT's layers rebuild the face or react, so their saturation is unsure, and a real face may go on reacting.", "r²SCAN+rVV10": 698.0, "optB88-vdW": 673.0}, {"member": "MoH2Cp2", "note": "With shared crowding, none. The cycles already deposit from 473 K in rev-vdW-DF2 (solid MoO2), 373 K in r²SCAN+rVV10 (solid MoO2), 473 K in optB88-vdW (solid MoO2) and 448 K in RPBE (solid Mo4O11), and only the favouring of that solid keeps this from counting. How much of it would form wasn't calculated. At 400 °C rev-vdW-DF2 favours solid C after MoH2Cp2, by 1.32 eV an atom; and MoO2 after O3, by 1.65 eV an atom; and MoO2 after H2, by 0.09 eV an atom. The model keeps such atoms on top, for another dose to remove, so a real film may be less pure, or that solid. As the precursor lands, a ligand already lets go of much of its hold on the metal, so its binding includes that, and its first barriers aren't those of the whole molecule. Whether a search finds such a form is partly chance, and can make similar precursors' binding differ by over 2 eV. The precursor's carbon has no sink in the model's main runs, so any that stays shuts the face, and limits the growth by assumption. A lack of deposition by the precursor alone, or a window's upper end, is therefore no sign that it's stable. In the other limit, if its carbon can also become graphite with no barrier, which may be too easy, the precursor alone first goes on depositing at 75 °C in rev-vdW-DF2. Such swings need the model's uniform layer, and may not be real. Near or below the simulated amounts of O*, DFT's layers rebuild the face or react, so their saturation is unsure, and a real face may go on reacting.", "r²SCAN+rVV10": 698.0, "optB88-vdW": 673.0}, {"member": "MoHCp(CO)3", "note": "With shared crowding, none. The cycles already deposit from 498 K in rev-vdW-DF2 (solid MoO2), 523 K in r²SCAN+rVV10 (solid MoO2), 498 K in optB88-vdW (solid MoO2) and 473 K in RPBE (solid Mo4O11), and only the favouring of that solid keeps this from counting. How much of it would form wasn't calculated. At 375 °C rev-vdW-DF2 favours solid C after MoHCp(CO)3, by 1.28 eV an atom; and MoO2 after O3, by 1.67 eV an atom; and MoO2 after H2, by 0.14 eV an atom. The model keeps such atoms on top, for another dose to remove, so a real film may be less pure, or that solid. The precursor's carbon has no sink in the model's main runs, so any that stays shuts the face, and limits the growth by assumption. A lack of deposition by the precursor alone, or a window's upper end, is therefore no sign that it's stable. In the other limit, if its carbon can also become graphite with no barrier, which may be too easy, the precursor alone first goes on depositing at 250 °C in rev-vdW-DF2. Growth counts as self-limited at 250 to 650 °C in RPBE, though it's unlimited at a lower temperature. Only thresholds tell the two apart, so it may still rise in step with the dose. At 250 °C in r²SCAN+rVV10 the cycles don't settle, but swing, and their mean is given. Such swings need the model's uniform layer, and may not be real. Near or below the simulated amounts of O*, DFT's layers rebuild the face or react, so their saturation is unsure, and a real face may go on reacting.", "r²SCAN+rVV10": 673.0, "optB88-vdW": 648.0}, {"member": "MoO2(acac)2", "note": "With shared crowding, none. At 600 °C rev-vdW-DF2 favours solid MoO2 after O3, by 1.51 eV an atom. The model keeps such atoms on top, for another dose to remove, so a real film may be less pure, or that solid. The precursor's carbon has no sink in the model's main runs, so any that stays shuts the face, and limits the growth by assumption. A lack of deposition by the precursor alone, or a window's upper end, is therefore no sign that it's stable. In the other limit, if its carbon can also become graphite with no barrier, which may be too easy, the precursor alone first goes on depositing at 625 °C in rev-vdW-DF2. Near or below the simulated amounts of O*, DFT's layers rebuild the face or react, so their saturation is unsure, and a real face may go on reacting.", "optB88-vdW": 873.0}]}, {"quantity": "the lowest temperature at which the precursor by itself goes on depositing its metal, or a carbide, nitride, oxide or phosphide of it, in K", "methods_and_checks": ["Our own mean-field simulations of thermal ALD on one face of the film, every 25 °C from 50 to 650 °C, with rate constants from plane-wave DFT: rev-vdW-DF2's structures and vibrations, and each functional's single points. The model has only the film's own surface and buries free carbon only where a quantity says so, so it can miss the decomposition that ends a real window. It assumes that by-products never return, so that an uphill cycle can run, that a dose of Si or B limits itself, and that just one layer of a compound film can react in a cycle, and mixes freely. It also assumes that H and a co-reactant's own species don't crowd the precursor's, though in DFT's layers they do. Many windows rest on that, so a note gives rev-vdW-DF2's value with shared crowding where it differs. Each cycle has its own list of steps, whose choice can change a carbon-bearing precursor's growth hundreds of times, and decide whether there is any. A full layer can jam, since a step's products need their whole size in it, which can give a false lack of growth. Growth can be very sensitive to those sizes: making one residue 7% smaller cut one cycle's a hundredfold, and giving fragments that differ only in H their own sizes, in place of one, moved some onsets by over 200 K, in several functionals alike. Growth counts as the film's where it's near its composition, the precursor doesn't go on depositing with its residues, and no one foreign solid stays favoured, with over one atom a nm² of its foreign elements on the face, through all the doses (in unlimited growth, the precursor's) of the last cycle, or of most of the last ones where they swing. One usually is after some dose, so a real film may be impure. Growth doesn't count as self-limited where a longer dose of the precursor, or of a co-reactant with Al or Zn, was found to raise the deposit steeply, to several layers. All four functionals put every checked deposition from a halide, a carbonyl or RuO4 too far uphill, by about half of its enthalpy's mean size, so a lack of growth, or etching, may be false even where they agree. This model missed our pass mark against published processes (70% of each outcome right, and temperatures within 50 K, better than guessing their median and 75% in order). So did an earlier version, whose cases guided its changes. It ran at its own doses, on flat faces, and is fitted to no case, but wasn't built blind to any. Growth counted, self-limited or not, at any temperature that the paper tried, unless one foreign solid stayed favoured. The figures are rev-vdW-DF2's. Its new cases are too few for a pass. Of 6 processes that grew the metal, it grew it in 3, but all of those are just old cases with one more dose. In 6 that grew an oxide or a nitride, it grew no metal, but nothing else either. For 7 precursors, its temperatures of decomposition were a mean 219 K from the published ones (42% of the absolute temperature; +162 K with its sign), or 120 K (23%; +40 K) if their carbon can become graphite, against 85 K for guessing their median. Many of the published ones are only upper bounds, and one is disputed. On the old cases, which are no test of the changes, it grew the metal in 19 of the 24 that did (RPBE in 4, and rev-vdW-DF2 in 2 if every adsorbate crowds every other), and wrongly in 3 of the 11 that didn't. It was off by 78 K (16%; +58 K) in 18 lowest reported temperatures of growth, against 47 K for guessing, and by 267 K (50%; +255 K) in 8 of decomposition, or 126 K (24%; +37 K) with graphite, against 86 K. Temperatures outside 50 to 650 °C count as those ends, and without graphite 9 of the 15 precursors didn't decompose below 650 °C. Most of the processes that grew the metal burn the ligands of Ru, Rh or Ir, and none confirms the model's growth from a chloride, or of a silicide or an aluminide. The model also missed our pass mark on published processes for Co, Cu, Ni, Pt, W and four nitrides, with no silicide or aluminide among them. They were listed beforehand, but the model was then changed after runs on closely related cycles, and a few weren't calculated. In rev-vdW-DF2 it grew the metal in 13 of 15 that did (7 if every adsorbate crowds every other, and 4 in RPBE), though two of those were only a Cu precursor's own decomposition. The count stayed at 13 until more of nitrogen's steps were added, which made it 14, but that came after these results had been seen, so the gain is no test. It grew the metal in just 2 of 12 more that had been set aside as poorer tests. It grew a conducting nitride in 2 of 10 that did, and only from 450 °C. Of 28 that gave an oxide, another nitride or nothing, it wrongly grew the conductor in 11 (4 with that crowding), and nothing in 14. With O₂ or O₃ as the only co-reactant, all 12 processes of Co, Cu, Ni and W really gave oxides, but it gave the metal in 7. It was off by a mean 122 K (23% of the absolute temperature; +89 K with its sign) in 11 lowest reported temperatures of growth, most of all on the nitrides, against 79 K for guessing their median. In 11 temperatures of decomposition, many only bounds and none on Cu or Ni, it was off by 264 K (51%; +264 K), or 135 K (26%; +84 K) with graphite, against 66 K. Those figures count as 650 °C the 2 that didn't grow below that, and the 7 that didn't decompose (1 with graphite)."], "members": [{"member": "Mo((CH3)3CN)2(N(CH3)2)2", "note": "No temperature can be given in rev-vdW-DF2, r²SCAN+rVV10, optB88-vdW and RPBE. The precursor's carbon has no sink in the model's main runs, so any that stays shuts the face, and limits the growth by assumption. A lack of deposition by the precursor alone, or a window's upper end, is therefore no sign that it's stable. In the other limit, if its carbon can also become graphite with no barrier, which may be too easy, the precursor alone first goes on depositing at 550 °C in rev-vdW-DF2."}, {"member": "Mo((CH3)3CN)2Cl2", "note": "No temperature can be given in rev-vdW-DF2, r²SCAN+rVV10, optB88-vdW and RPBE. The precursor's carbon has no sink in the model's main runs, so any that stays shuts the face, and limits the growth by assumption. A lack of deposition by the precursor alone, or a window's upper end, is therefore no sign that it's stable. In the other limit, if its carbon can also become graphite with no barrier, which may be too easy, the precursor alone first goes on depositing at 625 °C in rev-vdW-DF2."}, {"member": "Mo(C6H6)(CO)3", "note": "The precursor's carbon has no sink in the model's main runs, so any that stays shuts the face, and limits the growth by assumption. A lack of deposition by the precursor alone, or a window's upper end, is therefore no sign that it's stable. In the other limit, if its carbon can also become graphite with no barrier, which may be too easy, the precursor alone first goes on depositing at 225 °C in rev-vdW-DF2. Near or below the simulated amounts of O*, DFT's layers rebuild the face or react, so their saturation is unsure, and a real face may go on reacting.", "rev-vdW-DF2": 648.0, "optB88-vdW": 523.0, "RPBE": 398.0}, {"member": "Mo(C6H6)2", "note": "Perhaps lower in RPBE. At 225 °C in RPBE the deposit rises in step with the precursor's dose, though the precursor alone deposits almost nothing. That run has only the shared steps, and may crowd the precursor's own O, N or Si differently, so either result may be false. The precursor's carbon has no sink in the model's main runs, so any that stays shuts the face, and limits the growth by assumption. A lack of deposition by the precursor alone, or a window's upper end, is therefore no sign that it's stable. In the other limit, if its carbon can also become graphite with no barrier, which may be too easy, the precursor alone first goes on depositing at 150 °C in rev-vdW-DF2."}, {"member": "Mo(CH2CHCH2)4", "note": "No temperature can be given in rev-vdW-DF2, r²SCAN+rVV10, optB88-vdW and RPBE. As the precursor lands, a ligand already lets go of much of its hold on the metal, so its binding includes that, and its first barriers aren't those of the whole molecule. Whether a search finds such a form is partly chance, and can make similar precursors' binding differ by over 2 eV. The precursor's carbon has no sink in the model's main runs, so any that stays shuts the face, and limits the growth by assumption. A lack of deposition by the precursor alone, or a window's upper end, is therefore no sign that it's stable. In the other limit, if its carbon can also become graphite with no barrier, which may be too easy, the precursor alone first goes on depositing at 225 °C in rev-vdW-DF2."}, {"member": "Mo(CH2CHCH2)Cp(CO)2", "note": "No temperature can be given in rev-vdW-DF2, r²SCAN+rVV10, optB88-vdW and RPBE. As the precursor lands, a ligand already lets go of much of its hold on the metal, so its binding includes that, and its first barriers aren't those of the whole molecule. Whether a search finds such a form is partly chance, and can make similar precursors' binding differ by over 2 eV. The precursor's carbon has no sink in the model's main runs, so any that stays shuts the face, and limits the growth by assumption. A lack of deposition by the precursor alone, or a window's upper end, is therefore no sign that it's stable. In the other limit, if its carbon can also become graphite with no barrier, which may be too easy, the precursor alone first goes on depositing at 525 °C in rev-vdW-DF2. Near or below the simulated amounts of O*, DFT's layers rebuild the face or react, so their saturation is unsure, and a real face may go on reacting."}, {"member": "Mo(CH2CHCHCH2)3", "note": "No temperature can be given in rev-vdW-DF2, r²SCAN+rVV10, optB88-vdW and RPBE. As the precursor lands, a ligand already lets go of much of its hold on the metal, so its binding includes that, and its first barriers aren't those of the whole molecule. Whether a search finds such a form is partly chance, and can make similar precursors' binding differ by over 2 eV. The precursor's carbon has no sink in the model's main runs, so any that stays shuts the face, and limits the growth by assumption. A lack of deposition by the precursor alone, or a window's upper end, is therefore no sign that it's stable."}, {"member": "Mo(CO)6", "note": "Perhaps lower in RPBE. The precursor's carbon has no sink in the model's main runs, so any that stays shuts the face, and limits the growth by assumption. A lack of deposition by the precursor alone, or a window's upper end, is therefore no sign that it's stable. Near or below the simulated amounts of O*, DFT's layers rebuild the face or react, so their saturation is unsure, and a real face may go on reacting.", "rev-vdW-DF2": 398.0, "optB88-vdW": 398.0}, {"member": "Mo(N(CH3)2)4", "note": "No temperature can be given in rev-vdW-DF2, r²SCAN+rVV10, optB88-vdW and RPBE. The precursor's carbon has no sink in the model's main runs, so any that stays shuts the face, and limits the growth by assumption. A lack of deposition by the precursor alone, or a window's upper end, is therefore no sign that it's stable. In the other limit, if its carbon can also become graphite with no barrier, which may be too easy, the precursor alone first goes on depositing at 525 °C in rev-vdW-DF2."}, {"member": "Mo(PF3)6"}, {"member": "Mo(PhEt)2", "note": "No temperature can be given in r²SCAN+rVV10 and RPBE. The precursor's carbon has no sink in the model's main runs, so any that stays shuts the face, and limits the growth by assumption. A lack of deposition by the precursor alone, or a window's upper end, is therefore no sign that it's stable. In the other limit, if its carbon can also become graphite with no barrier, which may be too easy, the precursor alone first goes on depositing at 200 °C in rev-vdW-DF2.", "rev-vdW-DF2": 923.0, "optB88-vdW": 898.0}, {"member": "Mo(PhMe)2", "note": "No temperature can be given in rev-vdW-DF2, r²SCAN+rVV10, optB88-vdW and RPBE. Its outcome depends on steps whose tops weren't found. The precursor's carbon has no sink in the model's main runs, so any that stays shuts the face, and limits the growth by assumption. A lack of deposition by the precursor alone, or a window's upper end, is therefore no sign that it's stable."}, {"member": "Mo(acac)3", "note": "No temperature can be given in rev-vdW-DF2, r²SCAN+rVV10, optB88-vdW and RPBE. As the precursor lands, a ligand already lets go of much of its hold on the metal, so its binding includes that, and its first barriers aren't those of the whole molecule. Whether a search finds such a form is partly chance, and can make similar precursors' binding differ by over 2 eV. The precursor's carbon has no sink in the model's main runs, so any that stays shuts the face, and limits the growth by assumption. A lack of deposition by the precursor alone, or a window's upper end, is therefore no sign that it's stable. In the other limit, if its carbon can also become graphite with no barrier, which may be too easy, the precursor alone first goes on depositing at 625 °C in rev-vdW-DF2. Near or below the simulated amounts of O*, DFT's layers rebuild the face or react, so their saturation is unsure, and a real face may go on reacting."}, {"member": "MoCp(CO)2(NO)", "note": "No temperature can be given in rev-vdW-DF2, r²SCAN+rVV10, optB88-vdW and RPBE. The precursor's carbon has no sink in the model's main runs, so any that stays shuts the face, and limits the growth by assumption. A lack of deposition by the precursor alone, or a window's upper end, is therefore no sign that it's stable. In the other limit, if its carbon can also become graphite with no barrier, which may be too easy, the precursor alone first goes on depositing at 575 °C in rev-vdW-DF2. Near or below the simulated amounts of O*, DFT's layers rebuild the face or react, so their saturation is unsure, and a real face may go on reacting."}, {"member": "MoCp2Cl2", "note": "No temperature can be given in rev-vdW-DF2, r²SCAN+rVV10, optB88-vdW and RPBE. As the precursor lands, a ligand already lets go of much of its hold on the metal, so its binding includes that, and its first barriers aren't those of the whole molecule. Whether a search finds such a form is partly chance, and can make similar precursors' binding differ by over 2 eV. The precursor's carbon has no sink in the model's main runs, so any that stays shuts the face, and limits the growth by assumption. A lack of deposition by the precursor alone, or a window's upper end, is therefore no sign that it's stable. In the other limit, if its carbon can also become graphite with no barrier, which may be too easy, the precursor alone first goes on depositing at 400 °C in rev-vdW-DF2."}, {"member": "MoH2(EtCp)2", "note": "No temperature can be given in rev-vdW-DF2, r²SCAN+rVV10 and optB88-vdW. As the precursor lands, a ligand already lets go of much of its hold on the metal, so its binding includes that, and its first barriers aren't those of the whole molecule. Whether a search finds such a form is partly chance, and can make similar precursors' binding differ by over 2 eV. The precursor's carbon has no sink in the model's main runs, so any that stays shuts the face, and limits the growth by assumption. A lack of deposition by the precursor alone, or a window's upper end, is therefore no sign that it's stable. In the other limit, if its carbon can also become graphite with no barrier, which may be too easy, the precursor alone first goes on depositing at 200 °C in rev-vdW-DF2.", "RPBE": 398.0}, {"member": "MoH2Cp2", "note": "No temperature can be given in rev-vdW-DF2, r²SCAN+rVV10, optB88-vdW and RPBE. As the precursor lands, a ligand already lets go of much of its hold on the metal, so its binding includes that, and its first barriers aren't those of the whole molecule. Whether a search finds such a form is partly chance, and can make similar precursors' binding differ by over 2 eV. The precursor's carbon has no sink in the model's main runs, so any that stays shuts the face, and limits the growth by assumption. A lack of deposition by the precursor alone, or a window's upper end, is therefore no sign that it's stable. In the other limit, if its carbon can also become graphite with no barrier, which may be too easy, the precursor alone first goes on depositing at 75 °C in rev-vdW-DF2."}, {"member": "MoHCp(CO)3", "note": "No temperature can be given in rev-vdW-DF2, r²SCAN+rVV10 and optB88-vdW. The precursor's carbon has no sink in the model's main runs, so any that stays shuts the face, and limits the growth by assumption. A lack of deposition by the precursor alone, or a window's upper end, is therefore no sign that it's stable. In the other limit, if its carbon can also become graphite with no barrier, which may be too easy, the precursor alone first goes on depositing at 250 °C in rev-vdW-DF2. Near or below the simulated amounts of O*, DFT's layers rebuild the face or react, so their saturation is unsure, and a real face may go on reacting.", "RPBE": 523.0}, {"member": "MoO2(acac)2", "note": "No temperature can be given in rev-vdW-DF2, r²SCAN+rVV10, optB88-vdW and RPBE. The precursor's carbon has no sink in the model's main runs, so any that stays shuts the face, and limits the growth by assumption. A lack of deposition by the precursor alone, or a window's upper end, is therefore no sign that it's stable. In the other limit, if its carbon can also become graphite with no barrier, which may be too easy, the precursor alone first goes on depositing at 625 °C in rev-vdW-DF2. Near or below the simulated amounts of O*, DFT's layers rebuild the face or react, so their saturation is unsure, and a real face may go on reacting."}]}, {"quantity": "the lowest temperature at which one dose of the precursor by itself leaves a C atom a nm² in broken ligands, in K", "methods_and_checks": ["Our own mean-field simulations of thermal ALD on one face of the film, every 25 °C from 50 to 650 °C, with rate constants from plane-wave DFT: rev-vdW-DF2's structures and vibrations, and each functional's single points. The model has only the film's own surface and buries free carbon only where a quantity says so, so it can miss the decomposition that ends a real window. It assumes that by-products never return, so that an uphill cycle can run, that a dose of Si or B limits itself, and that just one layer of a compound film can react in a cycle, and mixes freely. It also assumes that H and a co-reactant's own species don't crowd the precursor's, though in DFT's layers they do. Many windows rest on that, so a note gives rev-vdW-DF2's value with shared crowding where it differs. Each cycle has its own list of steps, whose choice can change a carbon-bearing precursor's growth hundreds of times, and decide whether there is any. A full layer can jam, since a step's products need their whole size in it, which can give a false lack of growth. Growth can be very sensitive to those sizes: making one residue 7% smaller cut one cycle's a hundredfold, and giving fragments that differ only in H their own sizes, in place of one, moved some onsets by over 200 K, in several functionals alike. Growth counts as the film's where it's near its composition, the precursor doesn't go on depositing with its residues, and no one foreign solid stays favoured, with over one atom a nm² of its foreign elements on the face, through all the doses (in unlimited growth, the precursor's) of the last cycle, or of most of the last ones where they swing. One usually is after some dose, so a real film may be impure. Growth doesn't count as self-limited where a longer dose of the precursor, or of a co-reactant with Al or Zn, was found to raise the deposit steeply, to several layers. All four functionals put every checked deposition from a halide, a carbonyl or RuO4 too far uphill, by about half of its enthalpy's mean size, so a lack of growth, or etching, may be false even where they agree. This model missed our pass mark against published processes (70% of each outcome right, and temperatures within 50 K, better than guessing their median and 75% in order). So did an earlier version, whose cases guided its changes. It ran at its own doses, on flat faces, and is fitted to no case, but wasn't built blind to any. Growth counted, self-limited or not, at any temperature that the paper tried, unless one foreign solid stayed favoured. The figures are rev-vdW-DF2's. Its new cases are too few for a pass. Of 6 processes that grew the metal, it grew it in 3, but all of those are just old cases with one more dose. In 6 that grew an oxide or a nitride, it grew no metal, but nothing else either. For 7 precursors, its temperatures of decomposition were a mean 219 K from the published ones (42% of the absolute temperature; +162 K with its sign), or 120 K (23%; +40 K) if their carbon can become graphite, against 85 K for guessing their median. Many of the published ones are only upper bounds, and one is disputed. On the old cases, which are no test of the changes, it grew the metal in 19 of the 24 that did (RPBE in 4, and rev-vdW-DF2 in 2 if every adsorbate crowds every other), and wrongly in 3 of the 11 that didn't. It was off by 78 K (16%; +58 K) in 18 lowest reported temperatures of growth, against 47 K for guessing, and by 267 K (50%; +255 K) in 8 of decomposition, or 126 K (24%; +37 K) with graphite, against 86 K. Temperatures outside 50 to 650 °C count as those ends, and without graphite 9 of the 15 precursors didn't decompose below 650 °C. Most of the processes that grew the metal burn the ligands of Ru, Rh or Ir, and none confirms the model's growth from a chloride, or of a silicide or an aluminide. The model also missed our pass mark on published processes for Co, Cu, Ni, Pt, W and four nitrides, with no silicide or aluminide among them. They were listed beforehand, but the model was then changed after runs on closely related cycles, and a few weren't calculated. In rev-vdW-DF2 it grew the metal in 13 of 15 that did (7 if every adsorbate crowds every other, and 4 in RPBE), though two of those were only a Cu precursor's own decomposition. The count stayed at 13 until more of nitrogen's steps were added, which made it 14, but that came after these results had been seen, so the gain is no test. It grew the metal in just 2 of 12 more that had been set aside as poorer tests. It grew a conducting nitride in 2 of 10 that did, and only from 450 °C. Of 28 that gave an oxide, another nitride or nothing, it wrongly grew the conductor in 11 (4 with that crowding), and nothing in 14. With O₂ or O₃ as the only co-reactant, all 12 processes of Co, Cu, Ni and W really gave oxides, but it gave the metal in 7. It was off by a mean 122 K (23% of the absolute temperature; +89 K with its sign) in 11 lowest reported temperatures of growth, most of all on the nitrides, against 79 K for guessing their median. In 11 temperatures of decomposition, many only bounds and none on Cu or Ni, it was off by 264 K (51%; +264 K), or 135 K (26%; +84 K) with graphite, against 66 K. Those figures count as 650 °C the 2 that didn't grow below that, and the 7 that didn't decompose (1 with graphite)."], "members": [{"member": "Mo((CH3)3CN)2(N(CH3)2)2", "note": "Perhaps lower in rev-vdW-DF2, r²SCAN+rVV10 and optB88-vdW. The precursor's carbon has no sink in the model's main runs, so any that stays shuts the face, and limits the growth by assumption. A lack of deposition by the precursor alone, or a window's upper end, is therefore no sign that it's stable. In the other limit, if its carbon can also become graphite with no barrier, which may be too easy, the precursor alone first goes on depositing at 550 °C in rev-vdW-DF2."}, {"member": "Mo((CH3)3CN)2Cl2", "note": "Perhaps lower in rev-vdW-DF2, r²SCAN+rVV10, optB88-vdW and RPBE. The precursor's carbon has no sink in the model's main runs, so any that stays shuts the face, and limits the growth by assumption. A lack of deposition by the precursor alone, or a window's upper end, is therefore no sign that it's stable. In the other limit, if its carbon can also become graphite with no barrier, which may be too easy, the precursor alone first goes on depositing at 625 °C in rev-vdW-DF2."}, {"member": "Mo(C6H6)(CO)3", "note": "The precursor's carbon has no sink in the model's main runs, so any that stays shuts the face, and limits the growth by assumption. A lack of deposition by the precursor alone, or a window's upper end, is therefore no sign that it's stable. In the other limit, if its carbon can also become graphite with no barrier, which may be too easy, the precursor alone first goes on depositing at 225 °C in rev-vdW-DF2. Near or below the simulated amounts of O*, DFT's layers rebuild the face or react, so their saturation is unsure, and a real face may go on reacting.", "rev-vdW-DF2": 473.0, "r²SCAN+rVV10": 498.0, "optB88-vdW": 473.0, "RPBE": 373.0}, {"member": "Mo(C6H6)2", "note": "Perhaps lower in rev-vdW-DF2, r²SCAN+rVV10, optB88-vdW and RPBE. At 225 °C in RPBE the deposit rises in step with the precursor's dose, though the precursor alone deposits almost nothing. That run has only the shared steps, and may crowd the precursor's own O, N or Si differently, so either result may be false. The precursor's carbon has no sink in the model's main runs, so any that stays shuts the face, and limits the growth by assumption. A lack of deposition by the precursor alone, or a window's upper end, is therefore no sign that it's stable. In the other limit, if its carbon can also become graphite with no barrier, which may be too easy, the precursor alone first goes on depositing at 150 °C in rev-vdW-DF2."}, {"member": "Mo(CH2CHCH2)4", "note": "Perhaps lower in rev-vdW-DF2, r²SCAN+rVV10, optB88-vdW and RPBE. As the precursor lands, a ligand already lets go of much of its hold on the metal, so its binding includes that, and its first barriers aren't those of the whole molecule. Whether a search finds such a form is partly chance, and can make similar precursors' binding differ by over 2 eV. The precursor's carbon has no sink in the model's main runs, so any that stays shuts the face, and limits the growth by assumption. A lack of deposition by the precursor alone, or a window's upper end, is therefore no sign that it's stable. In the other limit, if its carbon can also become graphite with no barrier, which may be too easy, the precursor alone first goes on depositing at 225 °C in rev-vdW-DF2."}, {"member": "Mo(CH2CHCH2)Cp(CO)2", "note": "Perhaps lower in rev-vdW-DF2, r²SCAN+rVV10, optB88-vdW and RPBE. As the precursor lands, a ligand already lets go of much of its hold on the metal, so its binding includes that, and its first barriers aren't those of the whole molecule. Whether a search finds such a form is partly chance, and can make similar precursors' binding differ by over 2 eV. The precursor's carbon has no sink in the model's main runs, so any that stays shuts the face, and limits the growth by assumption. A lack of deposition by the precursor alone, or a window's upper end, is therefore no sign that it's stable. In the other limit, if its carbon can also become graphite with no barrier, which may be too easy, the precursor alone first goes on depositing at 525 °C in rev-vdW-DF2. Near or below the simulated amounts of O*, DFT's layers rebuild the face or react, so their saturation is unsure, and a real face may go on reacting."}, {"member": "Mo(CH2CHCHCH2)3", "note": "Perhaps lower in rev-vdW-DF2, r²SCAN+rVV10, optB88-vdW and RPBE. As the precursor lands, a ligand already lets go of much of its hold on the metal, so its binding includes that, and its first barriers aren't those of the whole molecule. Whether a search finds such a form is partly chance, and can make similar precursors' binding differ by over 2 eV. The precursor's carbon has no sink in the model's main runs, so any that stays shuts the face, and limits the growth by assumption. A lack of deposition by the precursor alone, or a window's upper end, is therefore no sign that it's stable."}, {"member": "Mo(CO)6", "note": "The precursor's carbon has no sink in the model's main runs, so any that stays shuts the face, and limits the growth by assumption. A lack of deposition by the precursor alone, or a window's upper end, is therefore no sign that it's stable. Near or below the simulated amounts of O*, DFT's layers rebuild the face or react, so their saturation is unsure, and a real face may go on reacting.", "rev-vdW-DF2": 473.0, "r²SCAN+rVV10": 523.0, "optB88-vdW": 448.0, "RPBE": 398.0}, {"member": "Mo(N(CH3)2)4", "note": "Perhaps lower in rev-vdW-DF2, r²SCAN+rVV10, optB88-vdW and RPBE. The precursor's carbon has no sink in the model's main runs, so any that stays shuts the face, and limits the growth by assumption. A lack of deposition by the precursor alone, or a window's upper end, is therefore no sign that it's stable. In the other limit, if its carbon can also become graphite with no barrier, which may be too easy, the precursor alone first goes on depositing at 525 °C in rev-vdW-DF2."}, {"member": "Mo(PhEt)2", "note": "Perhaps lower in rev-vdW-DF2, r²SCAN+rVV10 and optB88-vdW. The precursor's carbon has no sink in the model's main runs, so any that stays shuts the face, and limits the growth by assumption. A lack of deposition by the precursor alone, or a window's upper end, is therefore no sign that it's stable. In the other limit, if its carbon can also become graphite with no barrier, which may be too easy, the precursor alone first goes on depositing at 200 °C in rev-vdW-DF2."}, {"member": "Mo(PhMe)2", "note": "Perhaps lower in rev-vdW-DF2, r²SCAN+rVV10 and optB88-vdW. Its outcome depends on steps whose tops weren't found. The precursor's carbon has no sink in the model's main runs, so any that stays shuts the face, and limits the growth by assumption. A lack of deposition by the precursor alone, or a window's upper end, is therefore no sign that it's stable."}, {"member": "Mo(acac)3", "note": "Perhaps lower in RPBE. With shared crowding, 373 K. As the precursor lands, a ligand already lets go of much of its hold on the metal, so its binding includes that, and its first barriers aren't those of the whole molecule. Whether a search finds such a form is partly chance, and can make similar precursors' binding differ by over 2 eV. The precursor's carbon has no sink in the model's main runs, so any that stays shuts the face, and limits the growth by assumption. A lack of deposition by the precursor alone, or a window's upper end, is therefore no sign that it's stable. In the other limit, if its carbon can also become graphite with no barrier, which may be too easy, the precursor alone first goes on depositing at 625 °C in rev-vdW-DF2. Near or below the simulated amounts of O*, DFT's layers rebuild the face or react, so their saturation is unsure, and a real face may go on reacting.", "rev-vdW-DF2": 348.0, "optB88-vdW": 348.0}, {"member": "MoCp(CO)2(NO)", "note": "The precursor's carbon has no sink in the model's main runs, so any that stays shuts the face, and limits the growth by assumption. A lack of deposition by the precursor alone, or a window's upper end, is therefore no sign that it's stable. In the other limit, if its carbon can also become graphite with no barrier, which may be too easy, the precursor alone first goes on depositing at 575 °C in rev-vdW-DF2. Near or below the simulated amounts of O*, DFT's layers rebuild the face or react, so their saturation is unsure, and a real face may go on reacting.", "rev-vdW-DF2": 673.0, "r²SCAN+rVV10": 723.0, "optB88-vdW": 698.0, "RPBE": 648.0}, {"member": "MoCp2Cl2", "note": "Perhaps lower in rev-vdW-DF2, r²SCAN+rVV10, optB88-vdW and RPBE. As the precursor lands, a ligand already lets go of much of its hold on the metal, so its binding includes that, and its first barriers aren't those of the whole molecule. Whether a search finds such a form is partly chance, and can make similar precursors' binding differ by over 2 eV. The precursor's carbon has no sink in the model's main runs, so any that stays shuts the face, and limits the growth by assumption. A lack of deposition by the precursor alone, or a window's upper end, is therefore no sign that it's stable. In the other limit, if its carbon can also become graphite with no barrier, which may be too easy, the precursor alone first goes on depositing at 400 °C in rev-vdW-DF2."}, {"member": "MoH2(EtCp)2", "note": "Perhaps lower in rev-vdW-DF2, r²SCAN+rVV10, optB88-vdW and RPBE. As the precursor lands, a ligand already lets go of much of its hold on the metal, so its binding includes that, and its first barriers aren't those of the whole molecule. Whether a search finds such a form is partly chance, and can make similar precursors' binding differ by over 2 eV. The precursor's carbon has no sink in the model's main runs, so any that stays shuts the face, and limits the growth by assumption. A lack of deposition by the precursor alone, or a window's upper end, is therefore no sign that it's stable. In the other limit, if its carbon can also become graphite with no barrier, which may be too easy, the precursor alone first goes on depositing at 200 °C in rev-vdW-DF2."}, {"member": "MoH2Cp2", "note": "Perhaps lower in rev-vdW-DF2, r²SCAN+rVV10, optB88-vdW and RPBE. As the precursor lands, a ligand already lets go of much of its hold on the metal, so its binding includes that, and its first barriers aren't those of the whole molecule. Whether a search finds such a form is partly chance, and can make similar precursors' binding differ by over 2 eV. The precursor's carbon has no sink in the model's main runs, so any that stays shuts the face, and limits the growth by assumption. A lack of deposition by the precursor alone, or a window's upper end, is therefore no sign that it's stable. In the other limit, if its carbon can also become graphite with no barrier, which may be too easy, the precursor alone first goes on depositing at 75 °C in rev-vdW-DF2."}, {"member": "MoHCp(CO)3", "note": "With shared crowding, 473 K. The precursor's carbon has no sink in the model's main runs, so any that stays shuts the face, and limits the growth by assumption. A lack of deposition by the precursor alone, or a window's upper end, is therefore no sign that it's stable. In the other limit, if its carbon can also become graphite with no barrier, which may be too easy, the precursor alone first goes on depositing at 250 °C in rev-vdW-DF2. Near or below the simulated amounts of O*, DFT's layers rebuild the face or react, so their saturation is unsure, and a real face may go on reacting.", "rev-vdW-DF2": 523.0, "r²SCAN+rVV10": 548.0, "optB88-vdW": 498.0, "RPBE": 448.0}, {"member": "MoO2(acac)2", "note": "Perhaps lower in rev-vdW-DF2, r²SCAN+rVV10, optB88-vdW and RPBE. The precursor's carbon has no sink in the model's main runs, so any that stays shuts the face, and limits the growth by assumption. A lack of deposition by the precursor alone, or a window's upper end, is therefore no sign that it's stable. In the other limit, if its carbon can also become graphite with no barrier, which may be too easy, the precursor alone first goes on depositing at 625 °C in rev-vdW-DF2. Near or below the simulated amounts of O*, DFT's layers rebuild the face or react, so their saturation is unsure, and a real face may go on reacting."}]}, {"quantity": "the lowest temperature at which the precursor by itself goes on depositing if its carbon can also become graphite with no barrier, in K", "methods_and_checks": ["Our own mean-field simulations of thermal ALD on one face of the film, every 25 °C from 50 to 650 °C, with rate constants from plane-wave DFT: rev-vdW-DF2's structures and vibrations, and each functional's single points. The model has only the film's own surface and buries free carbon only where a quantity says so, so it can miss the decomposition that ends a real window. It assumes that by-products never return, so that an uphill cycle can run, that a dose of Si or B limits itself, and that just one layer of a compound film can react in a cycle, and mixes freely. It also assumes that H and a co-reactant's own species don't crowd the precursor's, though in DFT's layers they do. Many windows rest on that, so a note gives rev-vdW-DF2's value with shared crowding where it differs. Each cycle has its own list of steps, whose choice can change a carbon-bearing precursor's growth hundreds of times, and decide whether there is any. A full layer can jam, since a step's products need their whole size in it, which can give a false lack of growth. Growth can be very sensitive to those sizes: making one residue 7% smaller cut one cycle's a hundredfold, and giving fragments that differ only in H their own sizes, in place of one, moved some onsets by over 200 K, in several functionals alike. Growth counts as the film's where it's near its composition, the precursor doesn't go on depositing with its residues, and no one foreign solid stays favoured, with over one atom a nm² of its foreign elements on the face, through all the doses (in unlimited growth, the precursor's) of the last cycle, or of most of the last ones where they swing. One usually is after some dose, so a real film may be impure. Growth doesn't count as self-limited where a longer dose of the precursor, or of a co-reactant with Al or Zn, was found to raise the deposit steeply, to several layers. All four functionals put every checked deposition from a halide, a carbonyl or RuO4 too far uphill, by about half of its enthalpy's mean size, so a lack of growth, or etching, may be false even where they agree. This model missed our pass mark against published processes (70% of each outcome right, and temperatures within 50 K, better than guessing their median and 75% in order). So did an earlier version, whose cases guided its changes. It ran at its own doses, on flat faces, and is fitted to no case, but wasn't built blind to any. Growth counted, self-limited or not, at any temperature that the paper tried, unless one foreign solid stayed favoured. The figures are rev-vdW-DF2's. Its new cases are too few for a pass. Of 6 processes that grew the metal, it grew it in 3, but all of those are just old cases with one more dose. In 6 that grew an oxide or a nitride, it grew no metal, but nothing else either. For 7 precursors, its temperatures of decomposition were a mean 219 K from the published ones (42% of the absolute temperature; +162 K with its sign), or 120 K (23%; +40 K) if their carbon can become graphite, against 85 K for guessing their median. Many of the published ones are only upper bounds, and one is disputed. On the old cases, which are no test of the changes, it grew the metal in 19 of the 24 that did (RPBE in 4, and rev-vdW-DF2 in 2 if every adsorbate crowds every other), and wrongly in 3 of the 11 that didn't. It was off by 78 K (16%; +58 K) in 18 lowest reported temperatures of growth, against 47 K for guessing, and by 267 K (50%; +255 K) in 8 of decomposition, or 126 K (24%; +37 K) with graphite, against 86 K. Temperatures outside 50 to 650 °C count as those ends, and without graphite 9 of the 15 precursors didn't decompose below 650 °C. Most of the processes that grew the metal burn the ligands of Ru, Rh or Ir, and none confirms the model's growth from a chloride, or of a silicide or an aluminide. The model also missed our pass mark on published processes for Co, Cu, Ni, Pt, W and four nitrides, with no silicide or aluminide among them. They were listed beforehand, but the model was then changed after runs on closely related cycles, and a few weren't calculated. In rev-vdW-DF2 it grew the metal in 13 of 15 that did (7 if every adsorbate crowds every other, and 4 in RPBE), though two of those were only a Cu precursor's own decomposition. The count stayed at 13 until more of nitrogen's steps were added, which made it 14, but that came after these results had been seen, so the gain is no test. It grew the metal in just 2 of 12 more that had been set aside as poorer tests. It grew a conducting nitride in 2 of 10 that did, and only from 450 °C. Of 28 that gave an oxide, another nitride or nothing, it wrongly grew the conductor in 11 (4 with that crowding), and nothing in 14. With O₂ or O₃ as the only co-reactant, all 12 processes of Co, Cu, Ni and W really gave oxides, but it gave the metal in 7. It was off by a mean 122 K (23% of the absolute temperature; +89 K with its sign) in 11 lowest reported temperatures of growth, most of all on the nitrides, against 79 K for guessing their median. In 11 temperatures of decomposition, many only bounds and none on Cu or Ni, it was off by 264 K (51%; +264 K), or 135 K (26%; +84 K) with graphite, against 66 K. Those figures count as 650 °C the 2 that didn't grow below that, and the 7 that didn't decompose (1 with graphite)."], "members": [{"member": "Mo((CH3)3CN)2(N(CH3)2)2", "note": "No temperature can be given in RPBE. The precursor's carbon has no sink in the model's main runs, so any that stays shuts the face, and limits the growth by assumption. A lack of deposition by the precursor alone, or a window's upper end, is therefore no sign that it's stable. In the other limit, if its carbon can also become graphite with no barrier, which may be too easy, the precursor alone first goes on depositing at 550 °C in rev-vdW-DF2.", "rev-vdW-DF2": 823.0, "r²SCAN+rVV10": 873.0, "optB88-vdW": 823.0}, {"member": "Mo((CH3)3CN)2Cl2", "note": "No temperature can be given in RPBE. With shared crowding, none. The precursor's carbon has no sink in the model's main runs, so any that stays shuts the face, and limits the growth by assumption. A lack of deposition by the precursor alone, or a window's upper end, is therefore no sign that it's stable. In the other limit, if its carbon can also become graphite with no barrier, which may be too easy, the precursor alone first goes on depositing at 625 °C in rev-vdW-DF2.", "rev-vdW-DF2": 898.0, "r²SCAN+rVV10": 873.0, "optB88-vdW": 898.0}, {"member": "Mo(C6H6)(CO)3", "note": "The precursor's carbon has no sink in the model's main runs, so any that stays shuts the face, and limits the growth by assumption. A lack of deposition by the precursor alone, or a window's upper end, is therefore no sign that it's stable. In the other limit, if its carbon can also become graphite with no barrier, which may be too easy, the precursor alone first goes on depositing at 225 °C in rev-vdW-DF2. Near or below the simulated amounts of O*, DFT's layers rebuild the face or react, so their saturation is unsure, and a real face may go on reacting.", "rev-vdW-DF2": 498.0, "r²SCAN+rVV10": 523.0, "optB88-vdW": 498.0, "RPBE": 373.0}, {"member": "Mo(C6H6)2", "note": "Perhaps lower in RPBE. At 225 °C in RPBE the deposit rises in step with the precursor's dose, though the precursor alone deposits almost nothing. That run has only the shared steps, and may crowd the precursor's own O, N or Si differently, so either result may be false. The precursor's carbon has no sink in the model's main runs, so any that stays shuts the face, and limits the growth by assumption. A lack of deposition by the precursor alone, or a window's upper end, is therefore no sign that it's stable. In the other limit, if its carbon can also become graphite with no barrier, which may be too easy, the precursor alone first goes on depositing at 150 °C in rev-vdW-DF2."}, {"member": "Mo(CH2CHCH2)4", "note": "As the precursor lands, a ligand already lets go of much of its hold on the metal, so its binding includes that, and its first barriers aren't those of the whole molecule. Whether a search finds such a form is partly chance, and can make similar precursors' binding differ by over 2 eV. The precursor's carbon has no sink in the model's main runs, so any that stays shuts the face, and limits the growth by assumption. A lack of deposition by the precursor alone, or a window's upper end, is therefore no sign that it's stable. In the other limit, if its carbon can also become graphite with no barrier, which may be too easy, the precursor alone first goes on depositing at 225 °C in rev-vdW-DF2.", "rev-vdW-DF2": 498.0, "r²SCAN+rVV10": 523.0, "optB88-vdW": 448.0, "RPBE": 448.0}, {"member": "Mo(CH2CHCH2)Cp(CO)2", "note": "With shared crowding, 748 K. As the precursor lands, a ligand already lets go of much of its hold on the metal, so its binding includes that, and its first barriers aren't those of the whole molecule. Whether a search finds such a form is partly chance, and can make similar precursors' binding differ by over 2 eV. The precursor's carbon has no sink in the model's main runs, so any that stays shuts the face, and limits the growth by assumption. A lack of deposition by the precursor alone, or a window's upper end, is therefore no sign that it's stable. In the other limit, if its carbon can also become graphite with no barrier, which may be too easy, the precursor alone first goes on depositing at 525 °C in rev-vdW-DF2. Near or below the simulated amounts of O*, DFT's layers rebuild the face or react, so their saturation is unsure, and a real face may go on reacting.", "rev-vdW-DF2": 798.0, "r²SCAN+rVV10": 873.0, "optB88-vdW": 823.0}, {"member": "Mo(CH2CHCHCH2)3", "note": "As the precursor lands, a ligand already lets go of much of its hold on the metal, so its binding includes that, and its first barriers aren't those of the whole molecule. Whether a search finds such a form is partly chance, and can make similar precursors' binding differ by over 2 eV. The precursor's carbon has no sink in the model's main runs, so any that stays shuts the face, and limits the growth by assumption. A lack of deposition by the precursor alone, or a window's upper end, is therefore no sign that it's stable.", "rev-vdW-DF2": 398.0, "optB88-vdW": 348.0, "RPBE": 348.0}, {"member": "Mo(CO)6", "note": "Perhaps lower in RPBE. The precursor's carbon has no sink in the model's main runs, so any that stays shuts the face, and limits the growth by assumption. A lack of deposition by the precursor alone, or a window's upper end, is therefore no sign that it's stable. Near or below the simulated amounts of O*, DFT's layers rebuild the face or react, so their saturation is unsure, and a real face may go on reacting.", "rev-vdW-DF2": 398.0, "optB88-vdW": 398.0}, {"member": "Mo(N(CH3)2)4", "note": "No temperature can be given in RPBE. The precursor's carbon has no sink in the model's main runs, so any that stays shuts the face, and limits the growth by assumption. A lack of deposition by the precursor alone, or a window's upper end, is therefore no sign that it's stable. In the other limit, if its carbon can also become graphite with no barrier, which may be too easy, the precursor alone first goes on depositing at 525 °C in rev-vdW-DF2.", "rev-vdW-DF2": 798.0, "r²SCAN+rVV10": 848.0, "optB88-vdW": 798.0}, {"member": "Mo(PhEt)2", "note": "No temperature can be given in RPBE. The precursor's carbon has no sink in the model's main runs, so any that stays shuts the face, and limits the growth by assumption. A lack of deposition by the precursor alone, or a window's upper end, is therefore no sign that it's stable. In the other limit, if its carbon can also become graphite with no barrier, which may be too easy, the precursor alone first goes on depositing at 200 °C in rev-vdW-DF2.", "rev-vdW-DF2": 473.0, "r²SCAN+rVV10": 523.0, "optB88-vdW": 473.0}, {"member": "Mo(PhMe)2", "note": "No temperature can be given in RPBE. Its outcome depends on steps whose tops weren't found. The precursor's carbon has no sink in the model's main runs, so any that stays shuts the face, and limits the growth by assumption. A lack of deposition by the precursor alone, or a window's upper end, is therefore no sign that it's stable.", "rev-vdW-DF2": 373.0, "r²SCAN+rVV10": 373.0, "optB88-vdW": 373.0}, {"member": "Mo(acac)3", "note": "No temperature can be given in r²SCAN+rVV10 and RPBE. As the precursor lands, a ligand already lets go of much of its hold on the metal, so its binding includes that, and its first barriers aren't those of the whole molecule. Whether a search finds such a form is partly chance, and can make similar precursors' binding differ by over 2 eV. The precursor's carbon has no sink in the model's main runs, so any that stays shuts the face, and limits the growth by assumption. A lack of deposition by the precursor alone, or a window's upper end, is therefore no sign that it's stable. In the other limit, if its carbon can also become graphite with no barrier, which may be too easy, the precursor alone first goes on depositing at 625 °C in rev-vdW-DF2. Near or below the simulated amounts of O*, DFT's layers rebuild the face or react, so their saturation is unsure, and a real face may go on reacting.", "rev-vdW-DF2": 898.0, "optB88-vdW": 898.0}, {"member": "MoCp(CO)2(NO)", "note": "The precursor's carbon has no sink in the model's main runs, so any that stays shuts the face, and limits the growth by assumption. A lack of deposition by the precursor alone, or a window's upper end, is therefore no sign that it's stable. In the other limit, if its carbon can also become graphite with no barrier, which may be too easy, the precursor alone first goes on depositing at 575 °C in rev-vdW-DF2. Near or below the simulated amounts of O*, DFT's layers rebuild the face or react, so their saturation is unsure, and a real face may go on reacting.", "rev-vdW-DF2": 848.0, "r²SCAN+rVV10": 923.0, "optB88-vdW": 823.0, "RPBE": 873.0}, {"member": "MoCp2Cl2", "note": "As the precursor lands, a ligand already lets go of much of its hold on the metal, so its binding includes that, and its first barriers aren't those of the whole molecule. Whether a search finds such a form is partly chance, and can make similar precursors' binding differ by over 2 eV. The precursor's carbon has no sink in the model's main runs, so any that stays shuts the face, and limits the growth by assumption. A lack of deposition by the precursor alone, or a window's upper end, is therefore no sign that it's stable. In the other limit, if its carbon can also become graphite with no barrier, which may be too easy, the precursor alone first goes on depositing at 400 °C in rev-vdW-DF2.", "rev-vdW-DF2": 673.0, "r²SCAN+rVV10": 548.0, "optB88-vdW": 673.0, "RPBE": 698.0}, {"member": "MoH2(EtCp)2", "note": "As the precursor lands, a ligand already lets go of much of its hold on the metal, so its binding includes that, and its first barriers aren't those of the whole molecule. Whether a search finds such a form is partly chance, and can make similar precursors' binding differ by over 2 eV. The precursor's carbon has no sink in the model's main runs, so any that stays shuts the face, and limits the growth by assumption. A lack of deposition by the precursor alone, or a window's upper end, is therefore no sign that it's stable. In the other limit, if its carbon can also become graphite with no barrier, which may be too easy, the precursor alone first goes on depositing at 200 °C in rev-vdW-DF2.", "rev-vdW-DF2": 473.0, "r²SCAN+rVV10": 498.0, "optB88-vdW": 473.0}, {"member": "MoH2Cp2", "note": "With shared crowding, 473 K. As the precursor lands, a ligand already lets go of much of its hold on the metal, so its binding includes that, and its first barriers aren't those of the whole molecule. Whether a search finds such a form is partly chance, and can make similar precursors' binding differ by over 2 eV. The precursor's carbon has no sink in the model's main runs, so any that stays shuts the face, and limits the growth by assumption. A lack of deposition by the precursor alone, or a window's upper end, is therefore no sign that it's stable. In the other limit, if its carbon can also become graphite with no barrier, which may be too easy, the precursor alone first goes on depositing at 75 °C in rev-vdW-DF2.", "rev-vdW-DF2": 348.0, "r²SCAN+rVV10": 373.0, "optB88-vdW": 448.0, "RPBE": 373.0}, {"member": "MoHCp(CO)3", "note": "With shared crowding, 473 K. The precursor's carbon has no sink in the model's main runs, so any that stays shuts the face, and limits the growth by assumption. A lack of deposition by the precursor alone, or a window's upper end, is therefore no sign that it's stable. In the other limit, if its carbon can also become graphite with no barrier, which may be too easy, the precursor alone first goes on depositing at 250 °C in rev-vdW-DF2. Near or below the simulated amounts of O*, DFT's layers rebuild the face or react, so their saturation is unsure, and a real face may go on reacting.", "rev-vdW-DF2": 523.0, "r²SCAN+rVV10": 548.0, "optB88-vdW": 498.0}, {"member": "MoO2(acac)2", "note": "No temperature can be given in r²SCAN+rVV10 and RPBE. The precursor's carbon has no sink in the model's main runs, so any that stays shuts the face, and limits the growth by assumption. A lack of deposition by the precursor alone, or a window's upper end, is therefore no sign that it's stable. In the other limit, if its carbon can also become graphite with no barrier, which may be too easy, the precursor alone first goes on depositing at 625 °C in rev-vdW-DF2. Near or below the simulated amounts of O*, DFT's layers rebuild the face or react, so their saturation is unsure, and a real face may go on reacting.", "rev-vdW-DF2": 898.0, "optB88-vdW": 898.0}]}, {"quantity": "the width of the film's window of self-limited growth up to 400 °C, in K (25 for each temperature in it)", "methods_and_checks": ["Our own mean-field simulations of thermal ALD on one face of the film, every 25 °C from 50 to 650 °C, with rate constants from plane-wave DFT: rev-vdW-DF2's structures and vibrations, and each functional's single points. The model has only the film's own surface and buries free carbon only where a quantity says so, so it can miss the decomposition that ends a real window. It assumes that by-products never return, so that an uphill cycle can run, that a dose of Si or B limits itself, and that just one layer of a compound film can react in a cycle, and mixes freely. It also assumes that H and a co-reactant's own species don't crowd the precursor's, though in DFT's layers they do. Many windows rest on that, so a note gives rev-vdW-DF2's value with shared crowding where it differs. Each cycle has its own list of steps, whose choice can change a carbon-bearing precursor's growth hundreds of times, and decide whether there is any. A full layer can jam, since a step's products need their whole size in it, which can give a false lack of growth. Growth can be very sensitive to those sizes: making one residue 7% smaller cut one cycle's a hundredfold, and giving fragments that differ only in H their own sizes, in place of one, moved some onsets by over 200 K, in several functionals alike. Growth counts as the film's where it's near its composition, the precursor doesn't go on depositing with its residues, and no one foreign solid stays favoured, with over one atom a nm² of its foreign elements on the face, through all the doses (in unlimited growth, the precursor's) of the last cycle, or of most of the last ones where they swing. One usually is after some dose, so a real film may be impure. Growth doesn't count as self-limited where a longer dose of the precursor, or of a co-reactant with Al or Zn, was found to raise the deposit steeply, to several layers. All four functionals put every checked deposition from a halide, a carbonyl or RuO4 too far uphill, by about half of its enthalpy's mean size, so a lack of growth, or etching, may be false even where they agree. This model missed our pass mark against published processes (70% of each outcome right, and temperatures within 50 K, better than guessing their median and 75% in order). So did an earlier version, whose cases guided its changes. It ran at its own doses, on flat faces, and is fitted to no case, but wasn't built blind to any. Growth counted, self-limited or not, at any temperature that the paper tried, unless one foreign solid stayed favoured. The figures are rev-vdW-DF2's. Its new cases are too few for a pass. Of 6 processes that grew the metal, it grew it in 3, but all of those are just old cases with one more dose. In 6 that grew an oxide or a nitride, it grew no metal, but nothing else either. For 7 precursors, its temperatures of decomposition were a mean 219 K from the published ones (42% of the absolute temperature; +162 K with its sign), or 120 K (23%; +40 K) if their carbon can become graphite, against 85 K for guessing their median. Many of the published ones are only upper bounds, and one is disputed. On the old cases, which are no test of the changes, it grew the metal in 19 of the 24 that did (RPBE in 4, and rev-vdW-DF2 in 2 if every adsorbate crowds every other), and wrongly in 3 of the 11 that didn't. It was off by 78 K (16%; +58 K) in 18 lowest reported temperatures of growth, against 47 K for guessing, and by 267 K (50%; +255 K) in 8 of decomposition, or 126 K (24%; +37 K) with graphite, against 86 K. Temperatures outside 50 to 650 °C count as those ends, and without graphite 9 of the 15 precursors didn't decompose below 650 °C. Most of the processes that grew the metal burn the ligands of Ru, Rh or Ir, and none confirms the model's growth from a chloride, or of a silicide or an aluminide. The model also missed our pass mark on published processes for Co, Cu, Ni, Pt, W and four nitrides, with no silicide or aluminide among them. They were listed beforehand, but the model was then changed after runs on closely related cycles, and a few weren't calculated. In rev-vdW-DF2 it grew the metal in 13 of 15 that did (7 if every adsorbate crowds every other, and 4 in RPBE), though two of those were only a Cu precursor's own decomposition. The count stayed at 13 until more of nitrogen's steps were added, which made it 14, but that came after these results had been seen, so the gain is no test. It grew the metal in just 2 of 12 more that had been set aside as poorer tests. It grew a conducting nitride in 2 of 10 that did, and only from 450 °C. Of 28 that gave an oxide, another nitride or nothing, it wrongly grew the conductor in 11 (4 with that crowding), and nothing in 14. With O₂ or O₃ as the only co-reactant, all 12 processes of Co, Cu, Ni and W really gave oxides, but it gave the metal in 7. It was off by a mean 122 K (23% of the absolute temperature; +89 K with its sign) in 11 lowest reported temperatures of growth, most of all on the nitrides, against 79 K for guessing their median. In 11 temperatures of decomposition, many only bounds and none on Cu or Ni, it was off by 264 K (51%; +264 K), or 135 K (26%; +84 K) with graphite, against 66 K. Those figures count as 650 °C the 2 that didn't grow below that, and the 7 that didn't decompose (1 with graphite)."], "members": [{"member": "Mo((CH3)3CN)2(N(CH3)2)2", "note": "The precursor's carbon has no sink in the model's main runs, so any that stays shuts the face, and limits the growth by assumption. A lack of deposition by the precursor alone, or a window's upper end, is therefore no sign that it's stable. In the other limit, if its carbon can also become graphite with no barrier, which may be too easy, the precursor alone first goes on depositing at 550 °C in rev-vdW-DF2. Near or below the simulated amounts of O*, DFT's layers rebuild the face or react, so their saturation is unsure, and a real face may go on reacting.", "r²SCAN+rVV10": 0.0, "optB88-vdW": 0.0, "RPBE": 0.0}, {"member": "Mo((CH3)3CN)2Cl2", "note": "The precursor's carbon has no sink in the model's main runs, so any that stays shuts the face, and limits the growth by assumption. A lack of deposition by the precursor alone, or a window's upper end, is therefore no sign that it's stable. In the other limit, if its carbon can also become graphite with no barrier, which may be too easy, the precursor alone first goes on depositing at 625 °C in rev-vdW-DF2. Near or below the simulated amounts of O*, DFT's layers rebuild the face or react, so their saturation is unsure, and a real face may go on reacting.", "r²SCAN+rVV10": 0.0, "optB88-vdW": 0.0, "RPBE": 0.0}, {"member": "Mo(C6H6)(CO)3", "note": "The precursor's carbon has no sink in the model's main runs, so any that stays shuts the face, and limits the growth by assumption. A lack of deposition by the precursor alone, or a window's upper end, is therefore no sign that it's stable. In the other limit, if its carbon can also become graphite with no barrier, which may be too easy, the precursor alone first goes on depositing at 225 °C in rev-vdW-DF2. Growth counts as self-limited at 650 °C in RPBE, though it's unlimited at a lower temperature. Only thresholds tell the two apart, so it may still rise in step with the dose. Near or below the simulated amounts of O*, DFT's layers rebuild the face or react, so their saturation is unsure, and a real face may go on reacting.", "r²SCAN+rVV10": 0.0, "optB88-vdW": 0.0, "RPBE": 0.0}, {"member": "Mo(C6H6)2", "note": "At 225 °C in RPBE the deposit rises in step with the precursor's dose, though the precursor alone deposits almost nothing. That run has only the shared steps, and may crowd the precursor's own O, N or Si differently, so either result may be false. The precursor's carbon has no sink in the model's main runs, so any that stays shuts the face, and limits the growth by assumption. A lack of deposition by the precursor alone, or a window's upper end, is therefore no sign that it's stable. In the other limit, if its carbon can also become graphite with no barrier, which may be too easy, the precursor alone first goes on depositing at 150 °C in rev-vdW-DF2. Growth counts as self-limited at 425 to 650 °C in rev-vdW-DF2; 475 to 650 °C in r²SCAN+rVV10, though it's unlimited at a lower temperature. Only thresholds tell the two apart, so it may still rise in step with the dose. Near or below the simulated amounts of O*, DFT's layers rebuild the face or react, so their saturation is unsure, and a real face may go on reacting.", "r²SCAN+rVV10": 0.0, "optB88-vdW": 0.0, "RPBE": 50.0}, {"member": "Mo(CH2CHCH2)4", "note": "With shared crowding, 0 K. The precursor's own deposition leaves 0 K of rev-vdW-DF2's window if its carbon can also become graphite with no barrier. At 375 °C rev-vdW-DF2 favours solid C after Mo(CH2CHCH2)4, by 0.47 eV an atom; and MoO2 after O3, by 1.67 eV an atom; and MoO2 after H2, by 0.13 eV an atom. The model keeps such atoms on top, for another dose to remove, so a real film may be less pure, or that solid. As the precursor lands, a ligand already lets go of much of its hold on the metal, so its binding includes that, and its first barriers aren't those of the whole molecule. Whether a search finds such a form is partly chance, and can make similar precursors' binding differ by over 2 eV. The precursor's carbon has no sink in the model's main runs, so any that stays shuts the face, and limits the growth by assumption. A lack of deposition by the precursor alone, or a window's upper end, is therefore no sign that it's stable. In the other limit, if its carbon can also become graphite with no barrier, which may be too easy, the precursor alone first goes on depositing at 225 °C in rev-vdW-DF2. Near or below the simulated amounts of O*, DFT's layers rebuild the face or react, so their saturation is unsure, and a real face may go on reacting.", "r²SCAN+rVV10": 75.0, "optB88-vdW": 50.0, "RPBE": 100.0}, {"member": "Mo(CH2CHCH2)Cp(CO)2", "note": "With shared crowding, 0 K. At 375 °C rev-vdW-DF2 favours solid C after Mo(CH2CHCH2)Cp(CO)2, by 0.68 eV an atom; and MoO2 after O3, by 1.67 eV an atom; and Mo2C after H2, by 0.07 eV an atom. The model keeps such atoms on top, for another dose to remove, so a real film may be less pure, or that solid. As the precursor lands, a ligand already lets go of much of its hold on the metal, so its binding includes that, and its first barriers aren't those of the whole molecule. Whether a search finds such a form is partly chance, and can make similar precursors' binding differ by over 2 eV. The precursor's carbon has no sink in the model's main runs, so any that stays shuts the face, and limits the growth by assumption. A lack of deposition by the precursor alone, or a window's upper end, is therefore no sign that it's stable. In the other limit, if its carbon can also become graphite with no barrier, which may be too easy, the precursor alone first goes on depositing at 525 °C in rev-vdW-DF2. Near or below the simulated amounts of O*, DFT's layers rebuild the face or react, so their saturation is unsure, and a real face may go on reacting.", "r²SCAN+rVV10": 25.0, "optB88-vdW": 75.0, "RPBE": 150.0}, {"member": "Mo(CH2CHCHCH2)3", "note": "With shared crowding, 0 K. The precursor's own deposition leaves 0 K of rev-vdW-DF2's window if its carbon can also become graphite with no barrier. At 375 °C rev-vdW-DF2 favours solid C after Mo(CH2CHCHCH2)3, by 0.57 eV an atom; and MoO2 after O3, by 1.67 eV an atom; and MoO2 after H2, by 0.14 eV an atom. The model keeps such atoms on top, for another dose to remove, so a real film may be less pure, or that solid. As the precursor lands, a ligand already lets go of much of its hold on the metal, so its binding includes that, and its first barriers aren't those of the whole molecule. Whether a search finds such a form is partly chance, and can make similar precursors' binding differ by over 2 eV. The precursor's carbon has no sink in the model's main runs, so any that stays shuts the face, and limits the growth by assumption. A lack of deposition by the precursor alone, or a window's upper end, is therefore no sign that it's stable. Near or below the simulated amounts of O*, DFT's layers rebuild the face or react, so their saturation is unsure, and a real face may go on reacting.", "r²SCAN+rVV10": 25.0, "optB88-vdW": 50.0, "RPBE": 125.0}, {"member": "Mo(CO)6", "note": "The precursor's carbon has no sink in the model's main runs, so any that stays shuts the face, and limits the growth by assumption. A lack of deposition by the precursor alone, or a window's upper end, is therefore no sign that it's stable. Near or below the simulated amounts of O*, DFT's layers rebuild the face or react, so their saturation is unsure, and a real face may go on reacting.", "r²SCAN+rVV10": 0.0, "optB88-vdW": 0.0, "RPBE": 0.0}, {"member": "Mo(N(CH3)2)4", "note": "The precursor's carbon has no sink in the model's main runs, so any that stays shuts the face, and limits the growth by assumption. A lack of deposition by the precursor alone, or a window's upper end, is therefore no sign that it's stable. In the other limit, if its carbon can also become graphite with no barrier, which may be too easy, the precursor alone first goes on depositing at 525 °C in rev-vdW-DF2. Near or below the simulated amounts of O*, DFT's layers rebuild the face or react, so their saturation is unsure, and a real face may go on reacting.", "r²SCAN+rVV10": 0.0, "optB88-vdW": 0.0, "RPBE": 0.0}, {"member": "Mo(PF3)6", "note": "Near or below the simulated amounts of O*, DFT's layers rebuild the face or react, so their saturation is unsure, and a real face may go on reacting.", "r²SCAN+rVV10": 0.0, "optB88-vdW": 0.0, "RPBE": 0.0}, {"member": "Mo(PhEt)2", "note": "With shared crowding, 0 K. The precursor's own deposition leaves 0 K of rev-vdW-DF2's window if its carbon can also become graphite with no barrier. At 375 °C rev-vdW-DF2 favours solid C after Mo(PhEt)2, by 0.50 eV an atom; and MoO2 after O3, by 1.67 eV an atom; and MoO2 after H2, by 0.14 eV an atom. The model keeps such atoms on top, for another dose to remove, so a real film may be less pure, or that solid. The precursor's carbon has no sink in the model's main runs, so any that stays shuts the face, and limits the growth by assumption. A lack of deposition by the precursor alone, or a window's upper end, is therefore no sign that it's stable. In the other limit, if its carbon can also become graphite with no barrier, which may be too easy, the precursor alone first goes on depositing at 200 °C in rev-vdW-DF2. Near or below the simulated amounts of O*, DFT's layers rebuild the face or react, so their saturation is unsure, and a real face may go on reacting.", "r²SCAN+rVV10": 25.0, "optB88-vdW": 50.0, "RPBE": 0.0}, {"member": "Mo(PhMe)2", "note": "With shared crowding, 0 K. The precursor's own deposition leaves 0 K of rev-vdW-DF2's window if its carbon can also become graphite with no barrier. At 375 °C rev-vdW-DF2 favours solid C after Mo(PhMe)2, by 0.43 eV an atom; and MoO2 after O3, by 1.67 eV an atom; and MoO2 after H2, by 0.14 eV an atom. The model keeps such atoms on top, for another dose to remove, so a real film may be less pure, or that solid. Its outcome depends on steps whose tops weren't found. The precursor's carbon has no sink in the model's main runs, so any that stays shuts the face, and limits the growth by assumption. A lack of deposition by the precursor alone, or a window's upper end, is therefore no sign that it's stable. Near or below the simulated amounts of O*, DFT's layers rebuild the face or react, so their saturation is unsure, and a real face may go on reacting.", "r²SCAN+rVV10": 25.0, "optB88-vdW": 50.0, "RPBE": 0.0}, {"member": "Mo(acac)3", "note": "As the precursor lands, a ligand already lets go of much of its hold on the metal, so its binding includes that, and its first barriers aren't those of the whole molecule. Whether a search finds such a form is partly chance, and can make similar precursors' binding differ by over 2 eV. The precursor's carbon has no sink in the model's main runs, so any that stays shuts the face, and limits the growth by assumption. A lack of deposition by the precursor alone, or a window's upper end, is therefore no sign that it's stable. In the other limit, if its carbon can also become graphite with no barrier, which may be too easy, the precursor alone first goes on depositing at 625 °C in rev-vdW-DF2. Near or below the simulated amounts of O*, DFT's layers rebuild the face or react, so their saturation is unsure, and a real face may go on reacting.", "r²SCAN+rVV10": 0.0, "optB88-vdW": 0.0, "RPBE": 75.0}, {"member": "MoCp(CO)2(NO)", "note": "With shared crowding, 0 K. At 350 °C, in most or all of the last cycles, rev-vdW-DF2 favours solid C after MoCp(CO)2(NO), by 0.64 eV an atom; and MoO2 after O3, by 1.69 eV an atom; and Mo2C after H2, by 0.09 eV an atom. The model keeps such atoms on top, for another dose to remove, so a real film may be less pure, or that solid. The precursor's carbon has no sink in the model's main runs, so any that stays shuts the face, and limits the growth by assumption. A lack of deposition by the precursor alone, or a window's upper end, is therefore no sign that it's stable. In the other limit, if its carbon can also become graphite with no barrier, which may be too easy, the precursor alone first goes on depositing at 575 °C in rev-vdW-DF2. At 375 to 400 °C in rev-vdW-DF2; 400 °C in r²SCAN+rVV10; 250 and 375 °C in optB88-vdW; 300 °C in RPBE the cycles don't settle, but swing, and their mean is given. Such swings need the model's uniform layer, and may not be real. Near or below the simulated amounts of O*, DFT's layers rebuild the face or react, so their saturation is unsure, and a real face may go on reacting.", "r²SCAN+rVV10": 100.0, "optB88-vdW": 100.0, "RPBE": 125.0}, {"member": "MoCp2Cl2", "note": "As the precursor lands, a ligand already lets go of much of its hold on the metal, so its binding includes that, and its first barriers aren't those of the whole molecule. Whether a search finds such a form is partly chance, and can make similar precursors' binding differ by over 2 eV. The precursor's carbon has no sink in the model's main runs, so any that stays shuts the face, and limits the growth by assumption. A lack of deposition by the precursor alone, or a window's upper end, is therefore no sign that it's stable. In the other limit, if its carbon can also become graphite with no barrier, which may be too easy, the precursor alone first goes on depositing at 400 °C in rev-vdW-DF2. Near or below the simulated amounts of O*, DFT's layers rebuild the face or react, so their saturation is unsure, and a real face may go on reacting.", "r²SCAN+rVV10": 0.0, "optB88-vdW": 0.0, "RPBE": 0.0}, {"member": "MoH2(EtCp)2", "note": "With shared crowding, 0 K. The precursor's own deposition leaves 0 K of rev-vdW-DF2's window if its carbon can also become graphite with no barrier. At 400 °C rev-vdW-DF2 favours solid C after MoH2(EtCp)2, by 0.52 eV an atom; and MoO2 after O3, by 1.65 eV an atom; and MoO2 after H2, by 0.09 eV an atom. The model keeps such atoms on top, for another dose to remove, so a real film may be less pure, or that solid. As the precursor lands, a ligand already lets go of much of its hold on the metal, so its binding includes that, and its first barriers aren't those of the whole molecule. Whether a search finds such a form is partly chance, and can make similar precursors' binding differ by over 2 eV. The precursor's carbon has no sink in the model's main runs, so any that stays shuts the face, and limits the growth by assumption. A lack of deposition by the precursor alone, or a window's upper end, is therefore no sign that it's stable. In the other limit, if its carbon can also become graphite with no barrier, which may be too easy, the precursor alone first goes on depositing at 200 °C in rev-vdW-DF2. Near or below the simulated amounts of O*, DFT's layers rebuild the face or react, so their saturation is unsure, and a real face may go on reacting.", "r²SCAN+rVV10": 0.0, "optB88-vdW": 25.0, "RPBE": 0.0}, {"member": "MoH2Cp2", "note": "With shared crowding, 0 K. The precursor's own deposition leaves 0 K of rev-vdW-DF2's window if its carbon can also become graphite with no barrier. At 400 °C rev-vdW-DF2 favours solid C after MoH2Cp2, by 1.32 eV an atom; and MoO2 after O3, by 1.65 eV an atom; and MoO2 after H2, by 0.09 eV an atom. The model keeps such atoms on top, for another dose to remove, so a real film may be less pure, or that solid. As the precursor lands, a ligand already lets go of much of its hold on the metal, so its binding includes that, and its first barriers aren't those of the whole molecule. Whether a search finds such a form is partly chance, and can make similar precursors' binding differ by over 2 eV. The precursor's carbon has no sink in the model's main runs, so any that stays shuts the face, and limits the growth by assumption. A lack of deposition by the precursor alone, or a window's upper end, is therefore no sign that it's stable. In the other limit, if its carbon can also become graphite with no barrier, which may be too easy, the precursor alone first goes on depositing at 75 °C in rev-vdW-DF2. Such swings need the model's uniform layer, and may not be real. Near or below the simulated amounts of O*, DFT's layers rebuild the face or react, so their saturation is unsure, and a real face may go on reacting.", "r²SCAN+rVV10": 0.0, "optB88-vdW": 25.0, "RPBE": 125.0}, {"member": "MoHCp(CO)3", "note": "With shared crowding, 0 K. The precursor's own deposition leaves 0 K of rev-vdW-DF2's window if its carbon can also become graphite with no barrier. At 375 °C rev-vdW-DF2 favours solid C after MoHCp(CO)3, by 1.28 eV an atom; and MoO2 after O3, by 1.67 eV an atom; and MoO2 after H2, by 0.14 eV an atom. The model keeps such atoms on top, for another dose to remove, so a real film may be less pure, or that solid. The precursor's carbon has no sink in the model's main runs, so any that stays shuts the face, and limits the growth by assumption. A lack of deposition by the precursor alone, or a window's upper end, is therefore no sign that it's stable. In the other limit, if its carbon can also become graphite with no barrier, which may be too easy, the precursor alone first goes on depositing at 250 °C in rev-vdW-DF2. Growth counts as self-limited at 250 to 650 °C in RPBE, though it's unlimited at a lower temperature. Only thresholds tell the two apart, so it may still rise in step with the dose. At 250 °C in r²SCAN+rVV10 the cycles don't settle, but swing, and their mean is given. Such swings need the model's uniform layer, and may not be real. Near or below the simulated amounts of O*, DFT's layers rebuild the face or react, so their saturation is unsure, and a real face may go on reacting.", "r²SCAN+rVV10": 25.0, "optB88-vdW": 50.0, "RPBE": 100.0}, {"member": "MoO2(acac)2", "note": "The precursor's carbon has no sink in the model's main runs, so any that stays shuts the face, and limits the growth by assumption. A lack of deposition by the precursor alone, or a window's upper end, is therefore no sign that it's stable. In the other limit, if its carbon can also become graphite with no barrier, which may be too easy, the precursor alone first goes on depositing at 625 °C in rev-vdW-DF2. Near or below the simulated amounts of O*, DFT's layers rebuild the face or react, so their saturation is unsure, and a real face may go on reacting.", "r²SCAN+rVV10": 0.0, "optB88-vdW": 0.0, "RPBE": 0.0}]}]}